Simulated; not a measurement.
{"material": "Pmn2₁ Cu₂ZnSiS₄(110) on P-3m1 Er₂O₂Se(01-11)", "family": "junctions of semiconductors and insulators", "design": {"substrate": "Er2O2Se", "film": "Cu2ZnSiS4", "fit": 1}, "method": "One abrupt interface between two stoichiometric slabs in vacuum, at 0 K, with the film strained to the substrate. Indices are on the axes of each space group's standard setting. Each crystal was relaxed beforehand in r²SCAN+rVV10 in VASP. The learned potential PET-MAD ranked its faces and endings, and with D3 chose the arrangement, and but for magnetic metals and some other magnets set the film's thinning and inner displacements and each slab's far face, which DFT holds as they are. r²SCAN+rVV10 in our DFT code (PAW, 480 eV, dipole correction) relaxed up to 6 Å on each side of the interface, and the same atoms of each slab alone, for up to three pairs of endings. The values are those of the pair with the highest work of separation less the cost of its two cuts, which is the potential's less what the bare slabs gain in DFT. Band edges are those of the unstrained bulk crystals in HSE06, plus any spin–orbit shift from r²SCAN in VASP, lined up by the atoms' potentials in each slab's middle, and followed to the interface along any field there.", "check_against_measurements": {"summary": "The valence offsets were compared with published measurements on 103 pairs, whatever face was measured, and the conduction offsets on 40, many of them derived from measured gaps. They were 0.91 and 0.93 eV off (root mean square). Half of the valence offsets were within 0.38 eV, but 19 missed by over 1 eV, and the worst by 3.9 eV. Sorted afterwards, those with a face that is said to be made neutral by a partly filled plane, or with a warning of a field, did no better than predicting no change, and those with a gap of over 6 eV were about 1.2 eV off. The work and the dipole are unchecked. About a fifth of the library was added after this comparison: most of its magnets, ordered alloys and semimetals, every crystal of over 24 atoms, and those with Pr, Nd or a noble gas.", "properties": {"valence offset": {"bar": "missed, with a mean error in a change of 0.92 eV, against a bar of 0.35 and 1.76 for predicting no change", "least_change_taken_as_resolved": "0.95 eV"}, "conduction offset": {"bar": "missed, with a mean error in a change of 0.70 eV, against a bar of 0.35 and 1.42 for predicting no change", "least_change_taken_as_resolved": "0.95 eV"}}}, "known_limit": "Where our DFT code holds a lanthanide's 4f shell in the core, it uses pslibrary's PAW files with an added f projector. That projector was set by agreement with VASP, so a repeat in VASP isn't wholly independent.", "warnings": ["The 4f electrons of Er are held in the core, as for a trivalent atom, by pslibrary's PAW files with an added f projector that was set by agreement with VASP.", "Nothing tests how far the two crystals would react in time, or whether this interface could be grown. Other faces, endings or oxygen contents can give very different values."], "substrate": {"formula": "Er2O2Se", "space_group": "P-3m1", "lattice_lengths_A": [3.767, 3.767, 6.712], "face": "(01-11)", "cells_in_the_ending": 1, "outer_planes_before_relaxing": "O, Er₂Se at 0.9 Å, O at 1.7 Å, O at 2.9 Å", "on_the_relaxed_bare_face": "each element's outermost atom lies at a depth of 0.0 Å for O, 0.4 Å for Se and 0.6 Å for Er", "hse06_gap_eV": 2.97, "r2scan_rvv10_gap_without_spin_orbit_coupling_eV": 2.5, "spin_orbit_coupling_included": true, "bare_ionisation_energy_eV": 5.29, "bare_electron_affinity_eV": 2.31}, "film": {"formula": "Cu2ZnSiS4", "space_group": "Pmn2_1", "lattice_lengths_A": [7.283, 6.384, 6.099], "face": "(110)", "cells_in_the_ending": 1, "outer_planes_before_relaxing": "ZnS, CuS at 0.4 Å, CuS at 1.1 Å, SiS at 1.6 Å", "on_the_relaxed_bare_face": "each element's outermost atom lies at a depth of 0.0 Å for S, 0.7 Å for Zn, 0.9 Å for Cu and 1.6 Å for Si", "note": "The lattice lengths are the unstrained crystal's, and the bare levels the strained film's.", "hse06_gap_eV": 2.7, "r2scan_rvv10_gap_without_spin_orbit_coupling_eV": 1.81, "spin_orbit_coupling_included": true, "bare_ionisation_energy_eV": 5.62, "bare_electron_affinity_eV": 2.92}, "fit": "2 cells of Cu₂ZnSiS₄(110) on 4 of Er₂O₂Se(01-11), with [1-10] along [10-1-1], in 112.5 Å² and 268 atoms; the film is strained by −1.0% and −3.8% in the plane and +2.5% along its normal", "values": {"valence_offset_eV": 0.37, "conduction_offset_eV": 0.1, "work_of_separation_J_per_m2": 0.67, "shortest_distance_across_A": 1.99, "interface_dipole_eV": 0.7, "alignment": "between types I and II, as the two conduction edges are nearly level"}, "standard_errors": {}, "definitions": {"valence_offset_eV": "The film's valence edge less the substrate's.", "conduction_offset_eV": "The film's conduction edge less the substrate's.", "work_of_separation_J_per_m2": "The energy to part the interface into two relaxed slabs, with the film still strained.", "shortest_distance_across_A": "The shortest distance between an atom of the substrate and one of the film.", "interface_dipole_eV": "How far joining raises the film's levels against the substrate's, from where a common vacuum level puts them."}, "search": ["the learned potential PET-MAD, with D3's dispersion, relaxed 32 placings, and has a work of separation of 0.70 J/m² for this one", "Er₂O₂Se ends, before relaxing and in one cell of its face, in O, Er₂Se at 0.9 Å, O at 1.7 Å, O at 2.9 Å", "Cu₂ZnSiS₄ ends, before relaxing and in one cell of its face, in ZnS, CuS at 0.4 Å, CuS at 1.1 Å, SiS at 1.6 Å", "the potential has no spin, and was given Y in place of Er"], "other_endings": [], "bonding": "shortest distance across 1.99 Å (Zn–O, the film's atom first); contacts within 1.17 times their covalent radii and 0.7 Å of both atoms' shortest: Zn–O 0.9 per nm² at 1.99 Å, Cu–O 0.9 per nm² at 2.09 Å, Zn–Se 0.9 per nm² at 2.45 Å, Cu–Se 0.9 per nm² at 2.54 Å, S–Er 4.4 per nm² at 2.77–3.41 Å", "structure": {"cell_A": [[5.651, 7.463, 0.0], [-9.418, 7.463, 0.0], [0.0, 0.0, 53.76]], "symbols": "O Er Se Er O O Er Se Er O O Er Se Er O O Er Se Er O O Er Se Er O O Er Se Er O O Er Se Er O O Er Se Er O O Er Se Er O O Er Se Er O O Er Se Er O O Er Se Er O O Er Se Er O O Er Se Er O O Er Se Er O O Er Se Er O O Er Se Er O O Er Se Er O O Er Se Er O O Er Se Er O O Er Se Er O O Er Se Er O O Er Se Er O O Er Se Er O O Er Se Er O O Er Se Er O O Er Se Er O O Er Se Er O Zn S Cu S Cu S Si S S Si S Cu S Cu S Zn Zn S Cu S Cu S Si S S Si S Cu S Cu S Zn Zn S Cu S Cu S Si S S Si S Cu S Cu S Zn Zn S Cu S Cu S Si S S Si S Cu S Cu S Zn Zn S Cu S Cu S Si S S Si S Cu S Cu S Zn Zn S Cu S Cu S Si S S Si S Cu S Cu S Zn Zn S Cu S Cu S Si S S Si S Cu S Cu S Zn Zn S Cu S Cu S Si S S Si S Cu S Cu S Zn", "substrate_atoms": 140, "positions_from_the_learned_potential_A": [[-3.77, 11.88, 6.97], [-1.88, 10.89, 7.58], [-3.77, 8.55, 7.45], [-3.77, 13.83, 7.94], [-1.88, 12.88, 8.69], [-1.88, 10.35, 9.78], [-3.77, 9.36, 10.52], [-3.77, 14.61, 10.72], [-1.88, 12.36, 10.85], [-3.77, 11.37, 11.57], [-3.77, 8.92, 12.83], [-1.88, 7.94, 13.56], [-1.88, 13.17, 13.68], [-3.77, 10.93, 13.8], [-1.88, 9.96, 14.54], [-1.88, 7.49, 15.76], [-7.53, 6.51, 16.49], [-3.77, 11.74, 16.62], [-1.88, 9.51, 16.74], [-3.77, 8.53, 17.47], [-7.53, 6.06, 18.69], [-3.77, 12.55, 19.43], [-1.88, 10.32, 19.55], [-3.77, 8.08, 19.67], [-3.77, 14.57, 20.41], [-3.75, 12.1, 21.67], [-1.88, 11.12, 22.41], [-3.77, 8.87, 22.55], [-3.74, 14.12, 22.69], [-1.85, 13.14, 23.45], [-1.85, 10.6, 24.58], [-3.82, 9.76, 25.33], [-5.69, 7.46, 25.76], [-1.85, 12.63, 25.69], [-3.77, 11.79, 26.01], [-0.0, 11.88, 6.97], [-3.77, 3.43, 7.58], [0.0, 8.55, 7.45], [-5.65, 6.37, 7.94], [-3.77, 5.41, 8.69], [1.88, 10.35, 9.78], [-0.0, 9.36, 10.52], [-5.65, 7.15, 10.72], [-3.77, 4.9, 10.85], [0.0, 11.37, 11.57], [0.0, 8.92, 12.83], [1.88, 7.94, 13.56], [-3.77, 5.71, 13.68], [0.0, 10.93, 13.8], [1.88, 9.96, 14.54], [1.88, 7.49, 15.76], [-3.77, 6.51, 16.49], [0.0, 11.74, 16.62], [1.88, 9.51, 16.74], [0.0, 8.53, 17.47], [-3.77, 6.06, 18.69], [-5.65, 5.09, 19.43], [1.88, 10.32, 19.55], [-0.0, 8.08, 19.67], [-5.65, 7.1, 20.41], [-5.63, 4.65, 21.67], [-3.76, 3.65, 22.41], [-0.01, 8.88, 22.54], [-5.64, 6.65, 22.69], [-3.76, 5.67, 23.5], [-3.71, 3.15, 24.61], [0.02, 9.69, 25.33], [-1.93, 7.52, 25.7], [-3.77, 5.1, 25.75], [0.02, 11.6, 26.29], [1.88, 4.42, 6.97], [-5.65, 10.89, 7.58], [-7.53, 8.55, 7.45], [1.88, 6.37, 7.94], [3.77, 5.41, 8.69], [-5.65, 10.35, 9.78], [-7.53, 9.36, 10.52], [1.88, 7.15, 10.72], [-5.65, 12.36, 10.85], [1.88, 3.9, 11.57], [-7.53, 8.92, 12.83], [-5.65, 7.94, 13.56], [3.77, 5.71, 13.68], [1.88, 3.47, 13.8], [-5.65, 9.96, 14.54], [-5.65, 7.49, 15.76], [3.77, 6.51, 16.49], [1.88, 4.28, 16.62], [-5.65, 9.51, 16.74], [-7.53, 8.53, 17.47], [3.77, 6.06, 18.69], [1.88, 5.09, 19.43], [-5.65, 10.32, 19.55], [-7.53, 8.08, 19.67], [1.88, 7.1, 20.41], [1.86, 4.64, 21.66], [-5.66, 11.12, 22.36], [-7.53, 8.87, 22.54], [1.87, 6.68, 22.68], [3.77, 5.69, 23.38], [-5.72, 10.63, 24.53], [-7.55, 9.64, 25.32], [-0.0, 0.01, 25.69], [3.79, 5.25, 25.54], [1.96, 4.19, 26.34], [-1.88, 4.42, 6.97], [-0.0, 3.43, 7.58], [3.77, 8.55, 7.45], [-1.89, 6.37, 7.94], [-0.0, 5.41, 8.69], [0.0, 2.88, 9.78], [-1.88, 1.9, 10.52], [-1.88, 7.15, 10.72], [0.0, 4.9, 10.85], [-1.88, 3.9, 11.57], [3.77, 8.92, 12.83], [0.0, 0.48, 13.56], [0.0, 5.71, 13.68], [-1.88, 3.47, 13.8], [0.0, 2.49, 14.54], [-0.0, 0.03, 15.76], [0.0, 6.51, 16.49], [-1.88, 4.28, 16.62], [-0.0, 2.04, 16.74], [3.77, 8.53, 17.47], [-0.0, 6.06, 18.69], [-1.88, 5.09, 19.43], [0.0, 2.85, 19.55], [3.77, 8.08, 19.67], [-1.88, 7.1, 20.41], [-1.89, 4.65, 21.67], [-0.01, 3.66, 22.39], [3.78, 8.89, 22.54], [-1.9, 6.65, 22.67], [-0.03, 5.68, 23.45], [0.02, 3.18, 24.6], [-1.85, 2.17, 25.35], [1.89, 7.46, 25.59], [0.04, 5.18, 25.66], [-1.84, 4.12, 26.43], [1.73, 6.95, 46.13], [-1.62, 9.02, 46.79], [0.13, 9.96, 45.81], [2.17, 9.16, 46.19], [-5.06, 7.8, 44.98], [-3.55, 6.41, 45.69], [-1.91, 7.6, 45.21], [-0.22, 6.27, 45.22], [-0.06, 11.52, 44.26], [2.96, 9.09, 44.22], [-2.12, 3.62, 43.77], [-3.78, 5.17, 43.83], [-2.07, 8.51, 43.22], [-3.78, 9.99, 43.24], [1.59, 8.39, 42.73], [-0.23, 9.83, 42.69], [-1.1, 3.65, 41.7], [-4.07, 5.89, 41.71], [-2.21, 7.1, 41.41], [-0.38, 5.8, 41.33], [-2.14, 12.17, 40.69], [-0.38, 10.76, 40.55], [-4.28, 4.44, 40.18], [-2.62, 3.12, 40.1], [-2.54, 8.22, 39.46], [0.51, 5.81, 39.39], [1.16, 7.81, 39.01], [-0.59, 9.21, 38.88], [-4.51, 5.32, 38.23], [-6.18, 6.83, 38.15], [-0.82, 5.24, 37.83], [-2.66, 6.65, 37.79], [2.05, 7.86, 36.85], [-0.89, 10.1, 36.82], [-4.67, 3.86, 36.49], [-2.83, 2.56, 36.41], [-4.6, 8.93, 35.77], [-2.84, 7.52, 35.63], [-1.09, 8.66, 35.26], [0.57, 7.34, 35.18], [-4.99, 4.97, 34.54], [-1.94, 2.57, 34.47], [-1.29, 4.56, 34.09], [-3.05, 5.97, 33.96], [-1.36, 9.49, 33.3], [-2.99, 11.04, 33.23], [2.36, 9.44, 32.95], [0.51, 10.8, 32.98], [-0.39, 4.63, 31.92], [-3.31, 6.89, 31.9], [-1.45, 8.13, 31.4], [0.39, 6.8, 31.53], [-1.55, 13.12, 30.8], [0.25, 11.73, 30.88], [-3.62, 5.34, 30.46], [-1.96, 4.01, 30.36], [-1.81, 9.2, 29.4], [1.31, 6.86, 29.59], [1.97, 8.75, 28.97], [0.25, 9.92, 29.62], [-3.95, 6.11, 28.52], [-5.47, 7.76, 28.26], [-0.14, 6.03, 28.32], [-2.04, 7.31, 28.13], [-2.98, 10.68, 46.13], [3.09, 5.29, 46.79], [-4.58, 13.69, 45.81], [-2.54, 12.89, 46.19], [-0.35, 4.07, 44.98], [1.16, 2.68, 45.69], [2.8, 3.87, 45.21], [-4.93, 10.0, 45.22], [4.65, 7.79, 44.26], [-1.75, 12.82, 44.22], [-6.83, 7.35, 43.77], [0.93, 1.44, 43.83], [2.64, 4.78, 43.22], [0.93, 6.26, 43.24], [-3.12, 12.12, 42.73], [4.48, 6.1, 42.69], [-5.81, 7.38, 41.7], [0.64, 2.16, 41.71], [2.5, 3.37, 41.41], [-5.09, 9.53, 41.33], [2.57, 8.44, 40.69], [4.32, 7.03, 40.55], [0.43, 0.71, 40.18], [-7.33, 6.85, 40.1], [2.17, 4.49, 39.46], [-4.2, 9.54, 39.39], [-3.55, 11.54, 39.01], [4.12, 5.48, 38.88], [0.2, 1.59, 38.23], [-1.47, 3.1, 38.15], [-5.53, 8.97, 37.83], [2.05, 2.92, 37.79], [-2.66, 11.59, 36.85], [3.82, 6.37, 36.82], [0.04, 0.12, 36.49], [-7.54, 6.29, 36.41], [0.11, 5.2, 35.77], [1.87, 3.79, 35.63], [3.62, 4.93, 35.26], [-4.14, 11.07, 35.18], [-0.28, 1.24, 34.54], [-6.65, 6.3, 34.47], [-6.0, 8.3, 34.09], [1.66, 2.23, 33.96], [3.36, 5.76, 33.3], [1.75, 7.3, 33.27], [-2.34, 13.17, 32.92], [5.23, 7.07, 32.97], [-5.13, 8.35, 31.89], [1.39, 3.13, 31.86], [3.28, 4.35, 31.47], [-4.31, 10.5, 31.45], [3.13, 9.32, 30.82], [4.97, 7.98, 30.87], [1.06, 1.61, 30.38], [-6.66, 7.8, 30.24], [2.97, 5.49, 29.51], [-3.46, 10.59, 29.47], [-2.66, 12.46, 28.94], [-4.36, 13.67, 29.55], [0.66, 2.31, 28.42], [-1.02, 3.85, 28.3], [-4.93, 9.95, 28.06], [2.44, 3.73, 28.2]], "relaxed_positions_A": [[-3.77, 11.88, 6.97], [-1.88, 10.89, 7.58], [-3.77, 8.55, 7.45], [-3.77, 13.83, 7.94], [-1.88, 12.88, 8.69], [-1.88, 10.35, 9.78], [-3.77, 9.36, 10.52], [-3.77, 14.61, 10.72], [-1.88, 12.36, 10.85], [-3.77, 11.37, 11.57], [-3.77, 8.92, 12.83], [-1.88, 7.94, 13.56], [-1.88, 13.17, 13.68], [-3.77, 10.93, 13.8], [-1.88, 9.96, 14.54], [-1.88, 7.49, 15.76], [-7.53, 6.51, 16.49], [-3.77, 11.74, 16.62], [-1.88, 9.51, 16.74], [-3.77, 8.53, 17.47], [-7.53, 6.06, 18.69], [-3.77, 12.55, 19.43], [-1.88, 10.32, 19.55], [-3.77, 8.08, 19.67], [-3.77, 14.57, 20.41], [-3.76, 12.11, 21.63], [-1.88, 11.13, 22.36], [-3.77, 8.87, 22.5], [-3.75, 14.11, 22.65], [-1.86, 13.14, 23.36], [-1.85, 10.61, 24.49], [-3.83, 9.79, 25.22], [-5.69, 7.47, 25.64], [-1.85, 12.63, 25.56], [-3.77, 11.81, 25.84], [-0.0, 11.88, 6.97], [-3.77, 3.43, 7.58], [0.0, 8.55, 7.45], [-5.65, 6.37, 7.94], [-3.77, 5.41, 8.69], [1.88, 10.35, 9.78], [-0.0, 9.36, 10.52], [-5.65, 7.15, 10.72], [-3.77, 4.9, 10.85], [0.0, 11.37, 11.57], [0.0, 8.92, 12.83], [1.88, 7.94, 13.56], [-3.77, 5.71, 13.68], [0.0, 10.93, 13.8], [1.88, 9.96, 14.54], [1.88, 7.49, 15.76], [-3.77, 6.51, 16.49], [0.0, 11.74, 16.62], [1.88, 9.51, 16.74], [0.0, 8.53, 17.47], [-3.77, 6.06, 18.69], [-5.65, 5.09, 19.43], [1.88, 10.32, 19.55], [0.0, 8.08, 19.67], [-5.65, 7.1, 20.41], [-5.63, 4.65, 21.64], [-3.75, 3.67, 22.36], [-0.01, 8.88, 22.48], [-5.64, 6.64, 22.65], [-3.76, 5.67, 23.42], [-3.7, 3.16, 24.52], [0.03, 9.7, 25.21], [-1.94, 7.54, 25.58], [-3.77, 5.09, 25.64], [0.02, 11.62, 26.12], [1.88, 4.42, 6.97], [-5.65, 10.89, 7.58], [-7.53, 8.55, 7.45], [1.88, 6.37, 7.94], [3.77, 5.41, 8.69], [-5.65, 10.35, 9.78], [-7.53, 9.36, 10.52], [1.88, 7.15, 10.72], [-5.65, 12.36, 10.85], [1.88, 3.9, 11.57], [-7.53, 8.92, 12.83], [-5.65, 7.94, 13.56], [3.77, 5.71, 13.68], [1.88, 3.47, 13.8], [-5.65, 9.96, 14.54], [-5.65, 7.49, 15.76], [3.77, 6.51, 16.49], [1.88, 4.28, 16.62], [-5.65, 9.51, 16.74], [-7.53, 8.53, 17.47], [3.77, 6.06, 18.69], [1.88, 5.09, 19.43], [-5.65, 10.32, 19.55], [-7.53, 8.08, 19.67], [1.88, 7.1, 20.41], [1.86, 4.65, 21.63], [-5.66, 11.13, 22.32], [-7.53, 8.87, 22.48], [1.87, 6.67, 22.63], [3.76, 5.69, 23.29], [-5.72, 10.64, 24.45], [-7.55, 9.65, 25.22], [-0.01, 0.02, 25.57], [3.79, 5.25, 25.44], [1.96, 4.21, 26.2], [-1.88, 4.42, 6.97], [-0.0, 3.43, 7.58], [3.77, 8.55, 7.45], [-1.89, 6.37, 7.94], [-0.0, 5.41, 8.69], [0.0, 2.88, 9.78], [-1.88, 1.9, 10.52], [-1.88, 7.15, 10.72], [0.0, 4.9, 10.85], [-1.88, 3.9, 11.57], [3.77, 8.92, 12.83], [0.0, 0.48, 13.56], [0.0, 5.71, 13.68], [-1.88, 3.47, 13.8], [0.0, 2.49, 14.54], [0.0, 0.03, 15.76], [0.0, 6.51, 16.49], [-1.88, 4.28, 16.62], [0.0, 2.04, 16.74], [3.77, 8.53, 17.47], [0.0, 6.06, 18.69], [-1.88, 5.09, 19.43], [0.0, 2.85, 19.55], [3.77, 8.08, 19.67], [-1.88, 7.1, 20.41], [-1.89, 4.65, 21.63], [-0.0, 3.68, 22.35], [3.78, 8.89, 22.48], [-1.9, 6.64, 22.63], [-0.03, 5.69, 23.38], [0.03, 3.19, 24.52], [-1.84, 2.19, 25.24], [1.89, 7.47, 25.5], [0.05, 5.17, 25.57], [-1.84, 4.14, 26.29], [1.72, 6.95, 46.05], [-1.63, 9.02, 46.72], [0.12, 9.96, 45.73], [2.16, 9.16, 46.12], [-5.07, 7.8, 44.91], [-3.56, 6.41, 45.62], [-1.92, 7.6, 45.13], [-0.23, 6.26, 45.15], [-0.07, 11.52, 44.18], [2.95, 9.09, 44.14], [-2.13, 3.62, 43.69], [-3.79, 5.17, 43.76], [-2.08, 8.51, 43.15], [-3.79, 9.99, 43.16], [1.58, 8.39, 42.65], [-0.24, 9.83, 42.62], [-1.12, 3.65, 41.62], [-4.08, 5.89, 41.64], [-2.22, 7.1, 41.33], [-0.39, 5.8, 41.26], [-2.15, 12.17, 40.61], [-0.4, 10.76, 40.47], [-4.29, 4.44, 40.1], [-2.63, 3.11, 40.03], [-2.55, 8.21, 39.38], [0.5, 5.81, 39.31], [1.15, 7.8, 38.94], [-0.6, 9.21, 38.81], [-4.52, 5.32, 38.16], [-6.19, 6.83, 38.08], [-0.83, 5.24, 37.76], [-2.67, 6.65, 37.71], [2.04, 7.86, 36.78], [-0.9, 10.1, 36.74], [-4.68, 3.85, 36.41], [-2.84, 2.56, 36.34], [-4.61, 8.93, 35.69], [-2.85, 7.52, 35.55], [-1.1, 8.66, 35.18], [0.56, 7.34, 35.11], [-5.0, 4.97, 34.47], [-1.95, 2.57, 34.39], [-1.3, 4.56, 34.02], [-3.06, 5.96, 33.89], [-1.37, 9.5, 33.22], [-3.01, 11.02, 33.15], [2.35, 9.43, 32.88], [0.51, 10.79, 32.9], [-0.39, 4.6, 31.85], [-3.31, 6.87, 31.8], [-1.44, 8.12, 31.34], [0.37, 6.78, 31.45], [-1.52, 13.14, 30.72], [0.25, 11.73, 30.81], [-3.61, 5.32, 30.36], [-1.95, 4.01, 30.25], [-1.84, 9.17, 29.33], [1.29, 6.84, 29.5], [1.96, 8.75, 28.94], [0.22, 9.9, 29.58], [-3.95, 6.09, 28.4], [-5.46, 7.73, 28.16], [-0.15, 6.03, 28.2], [-2.05, 7.31, 28.01], [-2.99, 10.68, 46.05], [3.08, 5.29, 46.72], [-4.59, 13.69, 45.73], [-2.55, 12.89, 46.12], [-0.36, 4.07, 44.91], [1.15, 2.68, 45.62], [2.78, 3.87, 45.13], [-4.94, 10.0, 45.15], [4.64, 7.79, 44.18], [-1.76, 12.82, 44.14], [-6.84, 7.35, 43.69], [0.92, 1.44, 43.76], [2.63, 4.77, 43.15], [0.92, 6.26, 43.16], [-3.13, 12.12, 42.65], [4.47, 6.1, 42.62], [-5.82, 7.38, 41.62], [0.63, 2.16, 41.64], [2.49, 3.36, 41.33], [-5.1, 9.53, 41.26], [2.56, 8.44, 40.61], [4.31, 7.03, 40.47], [0.41, 0.71, 40.1], [-7.34, 6.85, 40.03], [2.16, 4.48, 39.38], [-4.21, 9.54, 39.31], [-3.56, 11.54, 38.94], [4.11, 5.47, 38.81], [0.18, 1.59, 38.16], [-1.48, 3.1, 38.08], [-5.54, 8.97, 37.76], [2.03, 2.92, 37.71], [-2.67, 11.59, 36.78], [3.81, 6.37, 36.74], [0.03, 0.12, 36.41], [-7.55, 6.29, 36.34], [0.1, 5.19, 35.69], [1.86, 3.79, 35.55], [3.61, 4.93, 35.18], [-4.15, 11.07, 35.11], [-0.29, 1.24, 34.47], [-6.66, 6.3, 34.39], [-6.01, 8.29, 34.02], [1.65, 2.23, 33.89], [3.36, 5.76, 33.22], [1.72, 7.28, 33.18], [-2.34, 13.16, 32.84], [5.23, 7.07, 32.9], [-5.13, 8.33, 31.82], [1.4, 3.12, 31.78], [3.28, 4.36, 31.39], [-4.33, 10.49, 31.36], [3.17, 9.33, 30.77], [4.98, 7.98, 30.79], [1.07, 1.61, 30.3], [-6.64, 7.8, 30.14], [2.95, 5.47, 29.42], [-3.47, 10.58, 29.37], [-2.66, 12.46, 28.86], [-4.38, 13.65, 29.5], [0.67, 2.32, 28.32], [-1.01, 3.84, 28.18], [-4.91, 9.94, 27.93], [2.45, 3.72, 28.07]], "largest_force_eV_per_A": 0.027}, "run_times": ["structure search with the learned potential PET-MAD and D3 (268 atoms): 567 s on 16 vCPUs (Intel Xeon).", "r²SCAN+rVV10 potentials and edges of a bulk crystal in our DFT code, 2 runs (5 to 16 atoms): 4 to 27 s each on 16 vCPUs (AMD EPYC).", "HSE06 band edges of a bulk crystal in our DFT code (5 atoms): 28 s on 16 vCPUs (AMD EPYC).", "HSE06 band edges of a bulk crystal in our DFT code (16 atoms): 15 s on 16 vCPUs (AMD EPYC).", "r²SCAN+rVV10 relaxation of a slab in our DFT code, 3 runs (128 to 268 atoms): 131 to 1,469 s each on 16 vCPUs (AMD EPYC, Intel Xeon).", "r²SCAN+rVV10 single point of a slab in our DFT code, 3 runs (128 to 268 atoms): 60 to 660 s each on 16 vCPUs (AMD EPYC, Intel Xeon)."]}